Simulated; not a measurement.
{"material": "R-3m PdCoO₂(01-12) on Fd-3m ZnGa₂O₄(110)", "family": "metals on semiconductors and insulators", "design": {"substrate": "ZnGa2O4", "film": "PdCoO2", "fit": 1}, "method": "One abrupt interface between two stoichiometric slabs in vacuum, at 0 K, with the film strained to the substrate. Indices are on the axes of each space group's standard setting. Each crystal was relaxed beforehand in r²SCAN+rVV10 in VASP. The learned potential PET-MAD ranked its faces and endings, and with D3 chose the arrangement, and but for magnetic metals and some other magnets set the film's thinning and inner displacements and each slab's far face, which DFT holds as they are. r²SCAN+rVV10 in our DFT code (PAW, 480 eV, dipole correction) relaxed up to 6 Å on each side of the interface, and the same atoms of each slab alone, for up to three pairs of endings. The values are those of the pair with the highest work of separation less the cost of its two cuts, which is the potential's less what the bare slabs gain in DFT. Band edges are those of the unstrained bulk crystals in HSE06, plus any spin–orbit shift from r²SCAN in VASP, lined up by the atoms' potentials in each slab's middle, and followed to the interface along any field there.", "check_against_measurements": {"summary": "The barriers were compared with published measurements on 249 pairs, whatever face was measured and with a pair's two barriers related by its measured gap, and were 0.45 eV off for electrons and 0.53 for holes (root mean square), with the largest misses on wide gaps. Their differences between two substrates under one metal beat predicting none, though for electrons only narrowly without the gaps of over 5 eV, but those between two metals on one substrate didn't: they were 0.44 eV off against 0.38, though 70% of those measured at 0.2 eV or more had the right sign. The works were compared with those of 62 pairs, mostly from liquid drops on ceramics or glass and then raised by 28% (the median by which the solid metals' calculated surface energies exceed their liquids' measured surface tensions), and were 0.76 J/m² too high on average, most of all on nitrides, SiC and diamond, and their differences were worse than predicting none (1.04 against 0.54 J/m²). The dipole is unchecked. Where two metals' barriers were calculated to differ by 0.65 eV or more, the measured difference was typically a third of that, so a ranking of metals is the calculation's, and may not hold in real contacts. The 25 electron barriers that were calculated at 0.6 eV or less, with 1.5 eV or more for holes, were 0.5 eV too low on average. About a fifth of the library was added after this comparison: most of its magnets, ordered alloys and semimetals, every crystal of over 24 atoms, and those with Pr, Nd or a noble gas. Eleven electron barriers with those metals, seven of them Cr's, were then 0.77 eV off, or 0.43 without Cr on BN, which was 2.2 eV too low. Three more were stopped unfinished.", "properties": {"electron barrier": {"bar": "missed, with an error in a change of substrate of 0.63 eV, against a bar of 0.40 and 1.31 for predicting no change", "least_change_taken_as_resolved": "0.65 eV"}, "hole barrier": {"bar": "missed, with an error in a change of substrate of 0.80 eV, against a bar of 0.40 and 1.71 for predicting no change", "least_change_taken_as_resolved": "0.8 eV"}}, "failed": {"a barrier's change between two metals on one substrate": "an error of 0.44 eV, against a bar of 0.40 and 0.38 for predicting no change", "work of separation": "an error in a change of 1.04 J/m², against a bar of 0.45 and 0.54 for predicting no change"}}, "warnings": ["Nothing tests how far the two crystals would react in time, or whether this interface could be grown. Other faces, endings or oxygen contents can give very different values."], "caution": "Some of these results are doubtful; see the notes after them.", "substrate": {"formula": "ZnGa2O4", "space_group": "Fd-3m", "lattice_lengths_A": [8.322, 8.322, 8.322], "face": "(110)", "cells_in_the_ending": 1, "outer_planes_before_relaxing": "GaO₂, Zn₂Ga₂O₄ at 1.6 Å, Ga₂O₄ at 3.1 Å (the cut goes through a plane of Ga₂O₄, and leaves it partly filled, with GaO₂)", "on_the_relaxed_bare_face": "each element's outermost atom lies at a depth of 0.0 Å for O, 0.4 Å for Ga and 1.4 Å for Zn", "hse06_gap_eV": 4.42, "r2scan_rvv10_gap_without_spin_orbit_coupling_eV": 3.2, "spin_orbit_coupling_included": true, "bare_ionisation_energy_eV": 8.62, "bare_electron_affinity_eV": 4.2}, "film": {"formula": "PdCoO2", "space_group": "R-3m", "lattice_lengths_A": [2.817, 2.817, 17.74], "face": "(01-12)", "cells_in_the_ending": 1, "outer_planes_before_relaxing": "O, PdCo at 0.5 Å, O at 1.1 Å, O at 2.4 Å", "on_the_relaxed_bare_face": "each element's outermost atom lies at a depth of 0.0 Å for O, 0.6 Å for Co and 0.6 Å for Pd", "note": "The lattice lengths are the unstrained crystal's, and the bare levels the strained film's.", "bare_work_function_eV": 5.22}, "fit": "3 cells of PdCoO₂(01-12) on 1 of ZnGa₂O₄(110), with [01-1-1] along [1-10], in 49.0 Å² and 158 atoms; the film is strained by −1.5% and −4.0% in the plane and +2.9% along its normal", "values": {"electron_barrier_eV": 1.27, "hole_barrier_eV": 3.15, "work_of_separation_J_per_m2": 1.33, "shortest_distance_across_A": 1.91, "interface_dipole_eV": -0.25}, "standard_errors": {}, "definitions": {"electron_barrier_eV": "The substrate's conduction edge less the Fermi level.", "hole_barrier_eV": "The Fermi level less the substrate's valence edge.", "work_of_separation_J_per_m2": "The energy to part the interface into two relaxed slabs, with the film still strained.", "shortest_distance_across_A": "The shortest distance between an atom of the substrate and one of the film.", "interface_dipole_eV": "How far joining raises the film's levels against the substrate's, from where a common vacuum level puts them."}, "search": ["the learned potential PET-MAD, with D3's dispersion, relaxed 32 placings, and has a work of separation of 1.35 J/m² for this one", "ZnGa₂O₄ ends, before relaxing and in one cell of its face, in GaO₂, Zn₂Ga₂O₄ at 1.6 Å, Ga₂O₄ at 3.1 Å (the cut goes through a plane of Ga₂O₄, and leaves it partly filled, with GaO₂)", "PdCoO₂ ends, before relaxing and in one cell of its face, in O, PdCo at 0.5 Å, O at 1.1 Å, O at 2.4 Å"], "other_endings": [], "bonding": "shortest distance across 1.91 Å (Co–O, the film's atom first); contacts within 1.17 times their covalent radii and 0.7 Å of both atoms' shortest: Co–O 4.1 per nm² at 1.91–1.97 Å, O–Zn 2.0 per nm² at 2.19 Å, Pd–Ga 2.0 per nm² at 2.45 Å", "structure": {"cell_A": [[5.885, 0.0, 0.0], [0.0, 8.322, 0.0], [0.0, 0.0, 46.08]], "symbols": "O Ga O Zn Zn Ga Ga O O O O O O Ga Ga O O Zn Zn Ga Ga O O O O O O Ga Ga O O Zn Zn Ga Ga O O O O O O Ga Ga O O Zn Zn Ga Ga O O O O O O Ga Ga O O Zn Zn Ga Ga O O O O O O Ga Ga O O Zn Zn Ga Ga O O O O O O Ga Ga O O Zn Zn Ga Ga O O O O O Ga O O Co Pd O O Co Pd O O Co Pd O O Co Pd O O Co Pd O O Co Pd O O Co Pd O O Co Pd O O Co Pd O O Co Pd O O Co Pd O O Co Pd O O Co Pd O O Co Pd O O Co Pd O", "substrate_atoms": 98, "positions_from_the_learned_potential_A": [[2.95, 4.87, 6.73], [2.95, 3.18, 7.16], [2.94, 1.29, 7.11], [2.94, 6.18, 8.13], [5.88, 3.94, 8.74], [1.6, 0.92, 8.52], [4.28, 0.91, 8.52], [4.34, 2.92, 8.49], [4.46, 7.41, 8.44], [1.55, 2.93, 8.48], [1.43, 7.41, 8.44], [2.94, 1.16, 9.89], [0.0, 0.96, 9.62], [0.0, 7.22, 9.7], [2.94, 3.12, 9.97], [2.94, 5.07, 10.0], [0.0, 5.3, 10.01], [5.88, 2.03, 11.33], [2.94, 8.23, 11.41], [4.4, 5.24, 11.35], [1.49, 5.24, 11.35], [1.31, 7.18, 11.34], [1.58, 3.22, 11.37], [4.57, 7.18, 11.34], [4.31, 3.22, 11.37], [0.0, 5.3, 12.68], [2.94, 5.11, 12.68], [2.94, 3.12, 12.81], [0.0, 7.28, 12.81], [0.0, 0.95, 12.95], [2.94, 1.14, 12.95], [2.94, 6.24, 14.29], [0.0, 4.16, 14.29], [1.47, 1.04, 14.29], [4.41, 1.04, 14.29], [4.28, 3.03, 14.29], [4.55, 7.38, 14.29], [1.61, 3.03, 14.29], [1.34, 7.38, 14.29], [2.94, 1.14, 15.62], [0.0, 0.95, 15.62], [0.0, 7.28, 15.76], [2.94, 3.12, 15.76], [2.94, 5.11, 15.89], [0.0, 5.3, 15.89], [0.0, 2.08, 17.23], [2.94, 0.0, 17.23], [4.41, 5.2, 17.23], [1.47, 5.2, 17.23], [1.34, 7.19, 17.23], [1.61, 3.22, 17.23], [4.55, 7.19, 17.23], [4.28, 3.22, 17.23], [0.0, 5.3, 18.57], [2.94, 5.11, 18.57], [2.94, 3.12, 18.7], [0.0, 7.28, 18.7], [0.0, 0.95, 18.83], [2.94, 1.14, 18.83], [2.94, 6.24, 20.17], [0.0, 4.16, 20.17], [1.47, 1.04, 20.17], [4.41, 1.04, 20.17], [4.28, 3.03, 20.17], [4.55, 7.38, 20.17], [1.61, 3.03, 20.17], [1.34, 7.38, 20.17], [2.94, 1.14, 21.51], [0.0, 0.95, 21.51], [0.0, 7.28, 21.64], [2.94, 3.12, 21.64], [2.94, 5.11, 21.78], [0.0, 5.3, 21.78], [5.88, 2.09, 23.07], [2.95, 8.21, 23.02], [4.42, 5.22, 23.11], [1.47, 5.22, 23.11], [1.32, 7.17, 23.15], [1.59, 3.23, 23.09], [4.58, 7.16, 23.15], [4.31, 3.24, 23.03], [0.02, 5.26, 24.57], [2.93, 5.1, 24.45], [2.96, 3.12, 24.43], [0.04, 7.19, 24.75], [0.03, 0.95, 24.71], [2.95, 1.14, 24.58], [3.04, 6.31, 26.06], [5.8, 4.13, 26.22], [1.54, 0.98, 25.82], [4.4, 1.01, 25.87], [4.34, 2.96, 25.74], [4.55, 7.5, 26.04], [1.58, 2.91, 25.99], [1.49, 7.48, 26.06], [3.43, 1.47, 27.48], [3.01, 3.29, 27.17], [3.7, 4.97, 27.35], [1.53, 3.41, 39.35], [2.52, 2.02, 38.71], [5.59, 3.41, 38.67], [3.68, 3.41, 38.14], [2.06, 2.02, 36.91], [3.15, 3.41, 36.32], [0.2, 2.02, 36.29], [4.23, 2.02, 35.7], [2.59, 3.41, 34.5], [3.67, 2.02, 33.89], [0.73, 3.41, 33.89], [4.75, 3.41, 33.26], [3.1, 2.01, 32.1], [4.16, 3.41, 31.45], [1.22, 2.02, 31.5], [5.26, 2.04, 30.81], [3.53, 3.4, 29.65], [4.64, 1.95, 29.0], [1.59, 3.43, 29.14], [5.67, 3.44, 28.28], [1.53, 6.18, 39.35], [2.52, 4.79, 38.71], [5.59, 6.18, 38.67], [3.68, 6.18, 38.14], [2.06, 4.8, 36.91], [3.15, 6.18, 36.32], [0.2, 4.8, 36.29], [4.23, 4.79, 35.7], [2.59, 6.18, 34.5], [3.67, 4.8, 33.89], [0.73, 6.18, 33.89], [4.76, 6.18, 33.28], [3.09, 4.8, 32.1], [4.18, 6.18, 31.47], [1.21, 4.8, 31.51], [5.25, 4.78, 30.82], [3.6, 6.21, 29.68], [4.64, 4.83, 29.01], [1.7, 6.18, 29.13], [5.78, 6.16, 28.44], [1.53, 0.63, 39.35], [2.52, 7.57, 38.71], [5.59, 0.63, 38.67], [3.68, 0.63, 38.14], [2.06, 7.57, 36.91], [3.15, 0.63, 36.32], [0.2, 7.57, 36.29], [4.23, 7.57, 35.7], [2.59, 0.64, 34.5], [3.67, 7.57, 33.89], [0.73, 0.63, 33.89], [4.76, 0.64, 33.29], [3.1, 7.57, 32.1], [4.19, 0.64, 31.48], [1.23, 7.57, 31.48], [5.27, 7.57, 30.85], [3.62, 0.59, 29.73], [4.78, 7.56, 29.04], [1.73, 0.63, 29.14], [5.79, 0.64, 28.39]], "relaxed_positions_A": [[2.95, 4.87, 6.73], [2.95, 3.18, 7.16], [2.94, 1.29, 7.11], [2.94, 6.18, 8.13], [5.88, 3.94, 8.74], [1.6, 0.92, 8.52], [4.28, 0.91, 8.52], [4.34, 2.92, 8.49], [4.46, 7.41, 8.44], [1.55, 2.93, 8.48], [1.43, 7.41, 8.44], [2.94, 1.16, 9.89], [0.0, 0.96, 9.62], [0.0, 7.22, 9.7], [2.94, 3.12, 9.97], [2.94, 5.07, 10.0], [0.0, 5.3, 10.01], [5.88, 2.03, 11.33], [2.94, 8.23, 11.41], [4.4, 5.24, 11.35], [1.49, 5.24, 11.35], [1.31, 7.18, 11.34], [1.58, 3.22, 11.37], [4.57, 7.18, 11.34], [4.31, 3.22, 11.37], [0.0, 5.3, 12.68], [2.94, 5.11, 12.68], [2.94, 3.12, 12.81], [0.0, 7.28, 12.81], [0.0, 0.95, 12.95], [2.94, 1.14, 12.95], [2.94, 6.24, 14.29], [0.0, 4.16, 14.29], [1.47, 1.04, 14.29], [4.41, 1.04, 14.29], [4.28, 3.03, 14.29], [4.55, 7.38, 14.29], [1.61, 3.03, 14.29], [1.34, 7.38, 14.29], [2.94, 1.14, 15.62], [0.0, 0.95, 15.62], [0.0, 7.28, 15.76], [2.94, 3.12, 15.76], [2.94, 5.11, 15.89], [0.0, 5.3, 15.89], [0.0, 2.08, 17.23], [2.94, 0.0, 17.23], [4.41, 5.2, 17.23], [1.47, 5.2, 17.23], [1.34, 7.19, 17.23], [1.61, 3.22, 17.23], [4.55, 7.19, 17.23], [4.28, 3.22, 17.23], [0.0, 5.3, 18.57], [2.94, 5.11, 18.57], [2.94, 3.12, 18.7], [0.0, 7.28, 18.7], [0.0, 0.95, 18.83], [2.94, 1.14, 18.83], [2.94, 6.24, 20.17], [0.0, 4.16, 20.17], [1.47, 1.04, 20.17], [4.41, 1.04, 20.17], [4.28, 3.03, 20.17], [4.55, 7.38, 20.17], [1.61, 3.03, 20.17], [1.34, 7.38, 20.17], [2.94, 1.14, 21.51], [0.0, 0.95, 21.51], [0.0, 7.28, 21.64], [2.94, 3.12, 21.64], [2.94, 5.11, 21.78], [0.0, 5.3, 21.78], [5.88, 2.09, 23.08], [2.95, 8.22, 23.04], [4.42, 5.22, 23.12], [1.47, 5.22, 23.12], [1.32, 7.17, 23.13], [1.59, 3.23, 23.08], [4.58, 7.16, 23.13], [4.3, 3.24, 23.02], [0.03, 5.26, 24.56], [2.94, 5.1, 24.45], [2.96, 3.13, 24.43], [0.04, 7.19, 24.75], [0.04, 0.95, 24.71], [2.96, 1.14, 24.58], [3.04, 6.31, 26.1], [5.79, 4.14, 26.24], [1.55, 0.98, 25.82], [4.41, 1.01, 25.88], [4.36, 2.96, 25.71], [4.55, 7.5, 26.02], [1.59, 2.92, 26.0], [1.5, 7.49, 26.04], [3.51, 1.49, 27.49], [3.04, 3.29, 27.17], [3.8, 4.95, 27.33], [1.52, 3.38, 39.38], [2.51, 2.0, 38.74], [5.58, 3.39, 38.7], [3.67, 3.39, 38.17], [2.05, 2.0, 36.94], [3.14, 3.39, 36.35], [0.19, 2.0, 36.32], [4.22, 2.0, 35.73], [2.58, 3.39, 34.53], [3.66, 2.0, 33.92], [0.72, 3.39, 33.92], [4.75, 3.39, 33.3], [3.1, 1.99, 32.12], [4.17, 3.39, 31.48], [1.23, 2.0, 31.53], [5.27, 2.02, 30.86], [3.55, 3.38, 29.68], [4.65, 1.93, 29.03], [1.61, 3.4, 29.16], [5.68, 3.41, 28.3], [1.52, 6.16, 39.38], [2.51, 4.77, 38.74], [5.58, 6.16, 38.7], [3.67, 6.16, 38.17], [2.05, 4.77, 36.94], [3.14, 6.16, 36.35], [0.19, 4.77, 36.32], [4.22, 4.77, 35.73], [2.58, 6.16, 34.53], [3.66, 4.78, 33.92], [0.72, 6.16, 33.92], [4.75, 6.16, 33.31], [3.09, 4.78, 32.12], [4.18, 6.16, 31.49], [1.22, 4.78, 31.54], [5.26, 4.76, 30.86], [3.61, 6.19, 29.71], [4.66, 4.81, 29.03], [1.7, 6.16, 29.16], [5.78, 6.16, 28.46], [1.52, 0.61, 39.38], [2.51, 7.55, 38.74], [5.58, 0.61, 38.7], [3.67, 0.61, 38.17], [2.05, 7.55, 36.94], [3.14, 0.61, 36.35], [0.19, 7.55, 36.32], [4.22, 7.55, 35.73], [2.58, 0.61, 34.53], [3.66, 7.55, 33.92], [0.72, 0.61, 33.92], [4.75, 0.62, 33.32], [3.1, 7.55, 32.12], [4.2, 0.61, 31.51], [1.24, 7.55, 31.51], [5.27, 7.54, 30.89], [3.62, 0.57, 29.75], [4.77, 7.54, 29.08], [1.72, 0.61, 29.18], [5.79, 0.6, 28.43]], "largest_force_eV_per_A": 0.06}, "notes_on_the_results": {"known_limit": "Against measurements of liquid metals on crystals with a gap, this method's works of separation did worse than predicting no change. They are those of ideal, clean faces, and can be many times the measured ones, above all on diamond, SiC and nitrides. Our DFT code often warns that a k-mesh, which is shifted off Γ, lacks the crystal's symmetry. For 107 bulk crystals with that warning, the HSE06 gaps were within 0.1 eV of VASP's. Its effect on the slabs is untested. ", "warnings": ["ZnGa₂O₄'s bare levels, and so the dipole, are those of its partly filled plane, and may be far from a real surface's. So may the line-up, where the crystals hardly bond."]}, "run_times": ["structure search with the learned potential PET-MAD and D3 (158 atoms): 582 s on 16 vCPUs (AMD EPYC).", "r²SCAN+rVV10 potentials and edges of a bulk crystal in our DFT code (14 atoms): 4 s on 16 vCPUs (AMD EPYC).", "HSE06 band edges of a bulk crystal in our DFT code (14 atoms): 18 s on 16 vCPUs (Intel Xeon).", "r²SCAN+rVV10 relaxation of a slab in our DFT code, 3 runs (60 to 158 atoms): 42 to 693 s each on 16 vCPUs (AMD EPYC, Intel Xeon).", "r²SCAN+rVV10 single point of a slab in our DFT code, 3 runs (60 to 158 atoms): 69 to 382 s each on 16 vCPUs (AMD EPYC, Intel Xeon)."]}